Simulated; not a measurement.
{"material": "I-42m Zr₃GeO₈(001) on Fm-3m K₂PtCl₆(100)", "family": "junctions of semiconductors and insulators", "design": {"substrate": "K2PtCl6", "film": "Zr3GeO8", "fit": 1}, "method": "One abrupt interface between two stoichiometric slabs in vacuum, at 0 K, with the film strained to the substrate. Indices are on the axes of each space group's standard setting. Each crystal was relaxed beforehand in r²SCAN+rVV10 in VASP. The learned potential PET-MAD ranked its faces and endings, and with D3 chose the arrangement, and but for magnetic metals and some other magnets set the film's thinning and inner displacements and each slab's far face, which DFT holds as they are. r²SCAN+rVV10 in our DFT code (PAW, 480 eV, dipole correction) relaxed up to 6 Å on each side of the interface, and the same atoms of each slab alone, for up to three pairs of endings. The values are those of the pair with the highest work of separation less the cost of its two cuts, which is the potential's less what the bare slabs gain in DFT. Band edges are those of the unstrained bulk crystals in HSE06, plus any spin–orbit shift from r²SCAN in VASP, lined up by the atoms' potentials in each slab's middle, and followed to the interface along any field there.", "check_against_measurements": {"summary": "The valence offsets were compared with published measurements on 103 pairs, whatever face was measured, and the conduction offsets on 40, many of them derived from measured gaps. They were 0.91 and 0.93 eV off (root mean square). Half of the valence offsets were within 0.38 eV, but 19 missed by over 1 eV, and the worst by 3.9 eV. Sorted afterwards, those with a face that is said to be made neutral by a partly filled plane, or with a warning of a field, did no better than predicting no change, and those with a gap of over 6 eV were about 1.2 eV off. The work and the dipole are unchecked. About a fifth of the library was added after this comparison: most of its magnets, ordered alloys and semimetals, every crystal of over 24 atoms, and those with Pr, Nd or a noble gas.", "properties": {"valence offset": {"bar": "missed, with a mean error in a change of 0.92 eV, against a bar of 0.35 and 1.76 for predicting no change", "least_change_taken_as_resolved": "0.95 eV"}, "conduction offset": {"bar": "missed, with a mean error in a change of 0.70 eV, against a bar of 0.35 and 1.42 for predicting no change", "least_change_taken_as_resolved": "0.95 eV"}}}, "known_limit": "Our DFT code often warns that a k-mesh, which is shifted off Γ, lacks the crystal's symmetry. For 107 bulk crystals with that warning, the HSE06 gaps were within 0.1 eV of VASP's. Its effect on the slabs is untested.", "warnings": ["Nothing tests how far the two crystals would react in time, or whether this interface could be grown. Other faces, endings or oxygen contents can give very different values."], "caution": "Some of these results are doubtful; see the notes after them.", "substrate": {"formula": "K2PtCl6", "space_group": "Fm-3m", "lattice_lengths_A": [9.662, 9.662, 9.662], "face": "(100)", "cells_in_the_ending": 1, "outer_planes_before_relaxing": "KCl, PtCl₄ at 2.4 Å (the cut goes through a plane of K₂Cl₂, and leaves it partly filled, with KCl)", "on_the_relaxed_bare_face": "each element's outermost atom lies at a depth of 0.0 Å for Cl, 0.5 Å for K and 2.3 Å for Pt", "hse06_gap_eV": 2.92, "r2scan_rvv10_gap_without_spin_orbit_coupling_eV": 1.95, "spin_orbit_coupling_included": true, "bare_ionisation_energy_eV": 6.54, "bare_electron_affinity_eV": 3.61}, "film": {"formula": "Zr3GeO8", "space_group": "I-42m", "lattice_lengths_A": [5.009, 5.009, 10.454], "face": "(001)", "cells_in_the_ending": 1, "outer_planes_before_relaxing": "O₂, Zr₂ at 1.0 Å, O₂ at 1.9 Å, O₂ at 2.6 Å", "on_the_relaxed_bare_face": "each element's outermost atom lies at a depth of 0.0 Å for O, 1.0 Å for Zr and 3.8 Å for Ge", "note": "The lattice lengths are the unstrained crystal's, and the bare levels the strained film's.", "hse06_gap_eV": 5.72, "r2scan_rvv10_gap_without_spin_orbit_coupling_eV": 4.58, "spin_orbit_coupling_included": true, "bare_ionisation_energy_eV": 8.76, "bare_electron_affinity_eV": 3.05}, "fit": "2 cells of Zr₃GeO₈(001) on 1 of K₂PtCl₆(100), with [110] along [011], in 46.7 Å² and 132 atoms; the film is strained by −3.5% and −3.5% in the plane and +2.8% along its normal", "values": {"valence_offset_eV": -1.3, "conduction_offset_eV": 1.49, "work_of_separation_J_per_m2": 0.26, "shortest_distance_across_A": 2.72, "interface_dipole_eV": 0.92, "alignment": "straddling (type I), with the lower conduction edge in K₂PtCl₆ and the higher valence edge in K₂PtCl₆"}, "standard_errors": {}, "definitions": {"valence_offset_eV": "The film's valence edge less the substrate's.", "conduction_offset_eV": "The film's conduction edge less the substrate's.", "work_of_separation_J_per_m2": "The energy to part the interface into two relaxed slabs, with the film still strained.", "shortest_distance_across_A": "The shortest distance between an atom of the substrate and one of the film.", "interface_dipole_eV": "How far joining raises the film's levels against the substrate's, from where a common vacuum level puts them."}, "search": ["the learned potential PET-MAD, with D3's dispersion, relaxed 32 placings of 2 pairs of endings, and has a work of separation of 0.28 J/m² for this one", "K₂PtCl₆ ends, before relaxing and in one cell of its face, in KCl, PtCl₄ at 2.4 Å (the cut goes through a plane of K₂Cl₂, and leaves it partly filled, with KCl)", "Zr₃GeO₈ ends, before relaxing and in one cell of its face, in O₂, Zr₂ at 1.0 Å, O₂ at 1.9 Å, O₂ at 2.6 Å"], "other_endings": ["in the same DFT with Zr₃GeO₈ ending in O₂, ZrGe at 0.9 Å, O₂ at 1.9 Å, O₂ at 2.6 Å, which ranks 0.08 J/m² behind: valence offset −1.23 eV, conduction offset +1.56 eV, dipole +0.91 eV and work of separation 0.23 J/m², with a bare ionisation energy of 8.67 eV for Zr₃GeO₈ and O–K nearest across (its joined cell's furthest atom, of K, moved 0.46 Å)"], "bonding": "shortest distance across 2.72 Å (O–K, the film's atom first); contacts within 1.17 times their covalent radii and 0.7 Å of both atoms' shortest: O–K 4.3 per nm² at 2.72–2.89 Å", "structure": {"cell_A": [[6.832, 0.0, 0.0], [0.0, 6.832, 0.0], [0.0, 0.0, 56.0]], "symbols": "K Cl Pt Cl Cl Cl Cl Cl K K Cl Pt Cl Cl Cl Cl Cl K K Cl Pt Cl Cl Cl Cl Cl K K Cl Pt Cl Cl Cl Cl Cl K O O Zr Ge O O O O Zr Zr O O O O Zr Ge O O O O Zr Zr O O O O Zr Ge O O O O Zr Zr O O O O Zr Ge O O O O Zr Zr O O O O Zr Ge O O O O Zr Zr O O O O Zr Ge O O O O Zr Zr O O O O Zr Ge O O O O Zr Zr O O O O Zr Ge O O O O Zr Zr O O", "substrate_atoms": 36, "positions_from_the_learned_potential_A": [[3.36, 6.83, 7.53], [3.39, 3.41, 7.07], [3.42, 3.41, 9.42], [1.75, 5.04, 9.47], [5.08, 1.77, 9.43], [1.77, 1.76, 9.48], [5.06, 5.06, 9.43], [3.44, 3.41, 11.74], [0.0, 3.41, 11.85], [3.42, 6.83, 11.93], [6.83, 6.83, 11.97], [0.0, 0.0, 14.31], [5.19, 1.65, 14.31], [1.65, 5.19, 14.31], [5.19, 5.19, 14.31], [1.65, 1.65, 14.31], [0.0, 0.0, 16.63], [3.42, 6.83, 16.72], [-0.0, 3.42, 16.72], [3.42, 3.42, 16.81], [3.42, 3.42, 19.14], [1.77, 5.06, 19.14], [5.06, 1.77, 19.14], [1.77, 1.77, 19.14], [5.06, 5.06, 19.14], [3.41, 3.43, 21.46], [6.83, 3.42, 21.55], [3.4, 6.82, 21.65], [0.02, 6.8, 21.7], [6.79, 0.05, 24.02], [5.14, 1.7, 23.89], [1.64, 5.26, 24.07], [5.16, 5.22, 24.0], [1.64, 1.68, 23.94], [6.66, 0.14, 26.38], [0.05, 3.38, 25.9], [0.01, 4.54, 48.93], [0.01, 0.9, 48.93], [0.01, 2.72, 47.95], [0.01, 6.13, 48.17], [5.37, 6.13, 47.17], [1.48, 6.13, 47.17], [0.01, 1.38, 46.25], [0.01, 4.06, 46.25], [1.72, 1.01, 45.3], [5.13, 1.01, 45.31], [5.49, 6.14, 44.34], [1.35, 6.13, 44.34], [0.02, 1.26, 43.58], [6.83, 4.18, 43.58], [0.01, 6.14, 42.61], [0.01, 2.72, 42.61], [1.96, 6.13, 41.65], [4.89, 6.15, 41.65], [0.01, 4.79, 40.91], [0.01, 0.65, 40.91], [5.13, 1.01, 39.93], [1.72, 1.01, 39.93], [2.07, 6.14, 38.94], [4.77, 6.13, 38.94], [0.02, 4.67, 38.2], [6.83, 0.77, 38.2], [0.01, 2.72, 37.24], [0.01, 6.14, 37.24], [5.38, 6.13, 36.28], [1.47, 6.15, 36.28], [0.01, 1.37, 35.53], [0.01, 4.07, 35.54], [1.72, 1.01, 34.55], [5.13, 1.01, 34.55], [5.49, 6.14, 33.57], [1.39, 6.13, 33.54], [0.05, 1.21, 32.8], [6.81, 4.23, 32.82], [0.03, 6.13, 31.8], [6.82, 2.73, 31.96], [1.98, 6.19, 30.9], [4.91, 6.19, 30.97], [6.76, 4.73, 30.07], [0.07, 0.57, 29.79], [5.2, 1.45, 29.15], [1.97, 0.47, 28.94], [1.84, 5.49, 28.08], [4.28, 6.65, 28.33], [3.42, 1.12, 48.93], [3.42, 4.32, 48.93], [3.42, 6.13, 47.95], [3.42, 2.72, 48.17], [1.95, 2.72, 47.17], [4.89, 2.72, 47.17], [3.43, 4.79, 46.25], [3.42, 0.64, 46.25], [5.13, 4.43, 45.3], [1.71, 4.43, 45.31], [2.08, 2.72, 44.34], [4.77, 2.72, 44.34], [3.43, 4.67, 43.58], [3.41, 0.77, 43.58], [3.43, 2.72, 42.61], [3.42, 6.14, 42.61], [5.38, 2.71, 41.65], [1.47, 2.73, 41.65], [3.42, 1.37, 40.91], [3.43, 4.07, 40.91], [1.72, 4.43, 39.93], [5.13, 4.43, 39.93], [5.49, 2.72, 38.94], [1.35, 2.72, 38.94], [3.43, 1.26, 38.2], [3.41, 4.18, 38.2], [3.43, 6.14, 37.24], [3.42, 2.72, 37.24], [1.96, 2.71, 36.28], [4.89, 2.73, 36.28], [3.42, 4.79, 35.53], [3.43, 0.65, 35.54], [5.13, 4.43, 34.55], [1.72, 4.43, 34.55], [2.07, 2.73, 33.58], [4.82, 2.72, 33.55], [3.44, 4.65, 32.8], [3.42, 0.8, 32.83], [3.42, 2.7, 31.85], [3.42, 6.15, 31.91], [5.39, 2.58, 30.98], [1.47, 2.79, 31.04], [3.39, 1.46, 30.09], [3.45, 4.12, 30.1], [1.62, 3.91, 29.21], [4.98, 4.92, 29.14], [5.34, 3.2, 28.14], [1.6, 2.28, 28.09]], "relaxed_positions_A": [[3.36, 6.83, 7.53], [3.39, 3.41, 7.07], [3.42, 3.41, 9.42], [1.75, 5.04, 9.47], [5.08, 1.77, 9.43], [1.77, 1.76, 9.48], [5.06, 5.06, 9.43], [3.44, 3.41, 11.74], [0.0, 3.41, 11.85], [3.42, 6.83, 11.93], [6.83, 6.83, 11.97], [0.0, 0.0, 14.31], [5.19, 1.65, 14.31], [1.65, 5.19, 14.31], [5.19, 5.19, 14.31], [1.65, 1.65, 14.31], [0.0, 0.0, 16.63], [3.42, 6.83, 16.72], [0.0, 3.42, 16.72], [3.42, 3.42, 16.81], [3.42, 3.42, 19.14], [1.77, 5.06, 19.14], [5.06, 1.77, 19.14], [1.77, 1.77, 19.14], [5.06, 5.06, 19.14], [3.41, 3.43, 21.46], [6.83, 3.42, 21.54], [3.41, 6.82, 21.62], [0.01, 6.79, 21.69], [6.8, 0.03, 24.0], [5.15, 1.68, 23.89], [1.63, 5.23, 24.04], [5.15, 5.21, 24.0], [1.64, 1.65, 23.93], [6.68, 0.11, 26.36], [0.06, 3.35, 25.88], [0.01, 4.53, 48.92], [0.01, 0.9, 48.92], [0.01, 2.71, 47.94], [0.01, 6.13, 48.16], [5.37, 6.13, 47.16], [1.48, 6.13, 47.16], [0.01, 1.37, 46.24], [0.0, 4.05, 46.24], [1.72, 1.01, 45.29], [5.13, 1.01, 45.3], [5.49, 6.14, 44.33], [1.35, 6.13, 44.33], [0.02, 1.25, 43.57], [6.83, 4.18, 43.57], [0.01, 6.13, 42.6], [0.01, 2.72, 42.6], [1.96, 6.13, 41.64], [4.89, 6.14, 41.64], [0.01, 4.78, 40.9], [0.01, 0.65, 40.9], [5.13, 1.01, 39.92], [1.72, 1.01, 39.92], [2.07, 6.13, 38.93], [4.77, 6.13, 38.93], [0.02, 4.67, 38.19], [6.83, 0.77, 38.19], [0.01, 2.72, 37.23], [0.01, 6.13, 37.23], [5.37, 6.13, 36.27], [1.47, 6.14, 36.27], [0.01, 1.37, 35.52], [0.01, 4.07, 35.53], [1.72, 1.01, 34.54], [5.13, 1.01, 34.54], [5.49, 6.14, 33.56], [1.4, 6.13, 33.53], [0.05, 1.21, 32.79], [6.82, 4.23, 32.82], [0.03, 6.13, 31.78], [6.83, 2.72, 31.94], [1.98, 6.18, 30.89], [4.91, 6.18, 30.96], [6.77, 4.73, 30.07], [0.07, 0.56, 29.78], [5.22, 1.46, 29.13], [1.97, 0.48, 28.93], [1.86, 5.5, 28.09], [4.31, 6.66, 28.33], [3.42, 1.12, 48.92], [3.42, 4.31, 48.92], [3.42, 6.13, 47.94], [3.42, 2.71, 48.16], [1.95, 2.72, 47.16], [4.89, 2.71, 47.16], [3.42, 4.79, 46.24], [3.42, 0.64, 46.24], [5.13, 4.42, 45.29], [1.71, 4.43, 45.3], [2.08, 2.72, 44.33], [4.77, 2.71, 44.33], [3.43, 4.67, 43.57], [3.41, 0.77, 43.57], [3.42, 2.72, 42.6], [3.42, 6.13, 42.6], [5.37, 2.71, 41.64], [1.47, 2.73, 41.64], [3.42, 1.37, 40.9], [3.42, 4.07, 40.9], [1.72, 4.43, 39.92], [5.13, 4.43, 39.92], [5.49, 2.72, 38.93], [1.35, 2.72, 38.93], [3.43, 1.25, 38.19], [3.41, 4.18, 38.19], [3.42, 6.13, 37.23], [3.42, 2.72, 37.23], [1.96, 2.71, 36.27], [4.89, 2.73, 36.27], [3.42, 4.78, 35.52], [3.42, 0.65, 35.53], [5.13, 4.43, 34.54], [1.72, 4.43, 34.54], [2.07, 2.72, 33.57], [4.83, 2.72, 33.54], [3.44, 4.65, 32.79], [3.43, 0.79, 32.82], [3.43, 2.7, 31.83], [3.42, 6.15, 31.89], [5.39, 2.59, 30.96], [1.47, 2.77, 31.02], [3.4, 1.46, 30.07], [3.45, 4.1, 30.07], [1.61, 3.92, 29.19], [4.98, 4.93, 29.13], [5.37, 3.21, 28.13], [1.58, 2.28, 28.08]], "largest_force_eV_per_A": 0.067}, "notes_on_the_results": {"warnings": ["K₂PtCl₆'s bare levels, and so the dipole, are those of its partly filled plane, and may be far from a real surface's. So may the line-up, where the crystals hardly bond.", "In the slab of Zr₃GeO₈, the elements' potentials have shifted from the bulk's by amounts that differ by 0.44 eV, and their mean places its edges."]}, "run_times": ["structure search with the learned potential PET-MAD and D3 (132 atoms): 552 s on 16 vCPUs (AMD EPYC).", "r²SCAN+rVV10 potentials and edges of a bulk crystal in our DFT code, 2 runs (9 to 12 atoms): 9 to 11 s each on 16 vCPUs (AMD EPYC, Intel Xeon).", "HSE06 band edges of a bulk crystal in our DFT code, 2 runs (9 to 12 atoms): 13 to 14 s each on 16 vCPUs (AMD EPYC).", "r²SCAN+rVV10 relaxation of a slab in our DFT code, 5 runs (36 to 132 atoms): 33 to 222 s each on 16 vCPUs (AMD EPYC).", "r²SCAN+rVV10 single point of a slab in our DFT code, 5 runs (36 to 132 atoms): 21 to 211 s each on 16 vCPUs (AMD EPYC)."]}